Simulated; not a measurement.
{"property": "structure and energy of a dislocation's core", "host": "CdTe", "host_structure": "zinc-blende", "dislocation": "Frank partial of vacancy type", "burgers_vector": "1/3⟨111⟩, 3.79 Å long", "line": "⟨110⟩", "fault_plane": "{111}", "form": "Cd core: a bonding that the learned potential proposed, split or spread over 8 Å; Te core: a bonding that the learned potential proposed", "series": "The Frank partial of vacancy type by host and by form, and the dislocations of CdTe.", "cell": "A periodic cell of 308 atoms, 9.3 Å long along the line, has two straight dislocations of opposite sign, joined by a ribbon of intrinsic stacking fault. Each lies 22 Å from the nearest other, and the cell was strained to cancel its mean stress, except along the line. The two cores are chemically unlike, and can carry opposite charges, which shifts each one's electrostatic potential.", "method": "Plane-wave PAW DFT, at 0 K, with no vibrations or spin–orbit coupling. Every run has a cutoff of 330 eV (the middle of its fade, and below the program's default for many elements), with the DFT code's larger frozen core for Cd and Te, and Gaussian smearing of 0.01 eV. r²SCAN relaxed the structures, at its own lattice. The values in HSE06 and a dielectric-dependent r²SCAN hybrid (13.3% exact exchange, which is 1/ε∞ in r²SCAN) are single points on those. Each supercell's energy follows the DFT code's search for lower electronic states, magnetic ones included. Forces are under 0.005 eV/Å on a 1×1×2 k-mesh that is shifted by a quarter step. The final energies and bands are on Γ-centred meshes, of 1×1×6 in r²SCAN, and 1×1×4 in HSE06 and the dielectric-dependent r²SCAN hybrid.", "search": "Classical potentials, fitted to other crystals of this sort or to this one, relaxed 7346 starts from elasticity, some after heating. DFT relaxed 3 of their low or well-known forms. The learned potential PET-MAD then relaxed 480 random leaps from the lowest, and DFT relaxed 5 of its other forms. Only neutral, stoichiometric cells of this period were tried.", "definition": "Energies are for each Å of one dislocation, as the mean of the two. The excess is over the same atoms in the perfect crystal, and depends on this cell. The core's energy is that less the array's anisotropic elastic energy and the fault's, such that a lone dipole of width d along x has 2 E_core + 2 K ln(d/b) + γd. So it depends on the choice of b as the core's radius. The excess volume is the cell's over the crystal's for the same atoms, at the crystal's length along the line.", "known_errors": "This kind of calculation missed its check against measurements. Only 4 of 11 HSE06 level depths were within a factor of 1.5 (median error 61%), and those of partials in CdTe, ZnSe and GaN, which charge each other in these cells, were 680–850% too deep. r²SCAN matched 9 of 11 imaged forms, no better than guessing, missing AlN's edge and GaN's mixed core. Two spacings in CdTe were 1% and 11% too wide. Energies and bond lengths are unchecked. For the lowest forms of 12 partials and Lomer dislocations, a cell with 1.8 times the atoms changed the core's energy by 0.005 eV/Å (2%) on average, and the array's HSE06 gap by 0.05 eV (5%). Split and metallic cores can change several times as much. In 19 random cases, twice as many leaps from another seed found a lower form twice, by up to 0.015 eV/Å (4%), and once missed the first search's, by 0.07 eV/Å (12%). In 58 tests of r²SCAN, PBEsol and RPBE on small cells, these settings gave forces within 0.5% of those at 600 eV with the default cores.", "doubts": ["Some of these results are doubtful; see the notes after them."], "excess_energy_eV_per_ang": {"r²SCAN": 0.551, "HSE06": 0.568, "dielectric-dependent r²SCAN hybrid": 0.58}, "agreement": "They span 0.029 eV/Å, or 5% of their mean size.", "in_r²SCAN": {"core_energy_eV_per_ang": 0.462, "elastic_energy_eV_per_ang": 0.082, "prefactor_K_eV_per_ang": 0.161, "fault_energy_mJ_per_m2": 9, "excess_volume_ang3_per_ang": 1.8, "crystal": {"lattice_ang": {"a": 6.558}, "stiffness_GPa": {"C11": 52, "C12": 35, "C44": 20}}}, "forms": {"starts_that_gave_no_form_of_their_own": {"5/7 ring, with every atom fourfold": "It became another, higher form."}}, "Kohn_Sham_levels": {"about": "In eV above the perfect crystal's valence edge, as the potential at the atoms farthest from the cores places it, and at the mesh's k-points. They include the shifts from the array's strain and its fault. Where has_gap is false, bands overlap or are partly filled. bands has up to four filled and four empty ones that reach into the gap (in a magnetic cell each is one spin's), each as its lowest and highest level, its filling, and at its end nearest mid-gap its shares within 2.3 bonds of the Cd core and the Te core (where an even spread gives 0.11).", "r²SCAN": {"crystal's_gap": 1.17, "highest_filled_level": 0.76, "lowest_empty_level": 1.17, "has_gap": true}, "HSE06": {"crystal's_gap": 1.52, "highest_filled_level": 0.86, "lowest_empty_level": 1.51, "has_gap": true, "bands": [[0.02, 0.12, 1.0, 0.05, 0.13], [0.47, 0.86, 1.0, 0.79, 0.0]]}, "dielectric-dependent r²SCAN hybrid": {"crystal's_gap": 1.82, "highest_filled_level": 0.86, "lowest_empty_level": 1.79, "has_gap": true}}, "structure_in_r²SCAN": {"about": "z is along the line, and y normal to {111}. The atoms nearest to a core are given as element, x, y and z in Å from its middle, and Löwdin charge in e (less the cell's mean). Atoms count as bonded within 1.2 times the crystal's bond, and like ones that share no unlike neighbour within 1.22 times their covalent radii's sum and 1.4 bonds (1.5 if both lack a neighbour). A core is named after the element of most of its oddly bonded atoms.", "cell_ang": [[24.65, -24.49, -2.36], [23.31, 24.49, 2.18], [0.0, 0.0, 9.27]], "Cd core": {"period_ang": 9.27, "in_9.27_ang_of_line": {"rings_of_3_4_5_or_7_atoms": {"3": 1, "5": 7, "7": 5}, "atoms_without_their_four_usual_neighbours": {"Cd bonded to 1 Cd and 3 Te": 2, "Cd bonded to 2 Cd and 2 Te": 2, "Cd bonded to 2 Cd and 3 Te": 1, "Cd bonded to 3 Te": 1}}, "shortest_and_longest_bonds_ang": {"Cd–Te": [2.75, 3.04], "Cd–Cd": [2.68, 2.86]}, "least_and_greatest_bond_angle_deg": [60, 146], "least_and_greatest_Voronoi_volume_percent_over_the_crystal's": [-10.4, 19.9], "electron's_potential_energy_around_it_over_the_far_atoms'_eV": 0.01, "atoms": ["Cd -0.70 -1.32 0.04 0.87", "Cd -1.72 0.93 7.89 0.81", "Cd -1.72 0.93 1.46 0.81", "Te 0.96 -1.99 2.30 -1.08", "Te 0.97 -2.00 7.06 -1.08", "Cd -0.44 -2.23 4.68 1.02", "Cd 3.61 -0.49 2.37 1.07", "Cd 3.61 -0.49 6.98 1.07", "Te -1.21 3.49 7.02 -1.09", "Te -1.22 3.49 2.32 -1.09", "Te -4.27 0.19 6.97 -1.12", "Te -4.27 0.18 2.37 -1.12", "Cd 1.48 4.06 6.01 0.73", "Cd 1.48 4.07 3.33 0.73", "Te -2.78 -3.33 0.04 -1.13", "Te 3.68 2.36 2.31 -1.09", "Te 3.68 2.36 7.03 -1.09", "Te -2.98 -3.31 4.69 -1.09", "Cd 0.86 -4.94 2.31 1.07", "Cd 0.87 -4.96 7.05 1.07", "Cd -4.32 -2.61 2.27 1.09", "Cd -4.32 -2.60 7.10 1.09", "Cd -2.58 4.37 4.68 1.08", "Te 4.88 -1.55 0.04 -1.07", "Te 4.89 -1.56 4.67 -1.07", "Cd -2.53 4.58 0.03 1.07"]}, "Te core": {"period_ang": 9.27, "in_9.27_ang_of_line": {"rings_of_3_4_5_or_7_atoms": {"4": 1, "5": 4, "7": 3}, "atoms_without_their_four_usual_neighbours": {"Te bonded to 2 Cd and 1 Te": 1, "Te bonded to 2 Cd and 2 Te": 1, "Te bonded to 3 Cd": 3, "Te bonded to 3 Cd and 1 Te": 1}}, "shortest_and_longest_bonds_ang": {"Cd–Te": [2.7, 3.32], "Te–Te": [2.78, 2.83]}, "least_and_greatest_bond_angle_deg": [77, 152], "least_and_greatest_Voronoi_volume_percent_over_the_crystal's": [-6.1, 20.3], "electron's_potential_energy_around_it_over_the_far_atoms'_eV": -0.03, "atoms": ["Cd -0.71 -1.17 7.35 1.01", "Cd 1.28 -1.27 4.23 1.04", "Te 0.96 1.69 7.44 -0.15", "Te 1.15 1.57 4.67 -0.53", "Te -1.65 -1.26 0.61 -0.94", "Te -1.66 -1.44 4.77 -1.06", "Te 2.07 -2.00 1.73 -0.98", "Te 2.09 -1.99 6.84 -1.07", "Te 0.10 3.78 2.10 -0.97", "Cd -4.14 -0.08 0.05 1.06", "Cd -4.16 0.02 4.66 1.07", "Te -0.05 4.30 6.99 -0.60", "Cd 3.81 2.27 8.81 1.06", "Cd 3.88 2.25 4.36 1.08", "Cd -1.89 -4.08 0.22 1.07", "Cd -1.40 4.39 4.38 1.06", "Cd -1.89 -4.29 4.78 1.08", "Te -3.90 2.96 4.62 -1.06", "Te -3.95 2.97 9.25 -1.07", "Cd -1.64 4.67 0.12 1.06", "Cd 4.77 -1.57 2.14 1.07", "Te 4.92 1.28 1.96 -1.08", "Cd 4.90 -1.51 6.82 1.09", "Cd 2.11 -4.73 2.27 1.08", "Cd 2.07 -4.84 6.95 1.08", "Te 5.20 1.28 6.63 -1.09", "Te -0.70 -5.34 7.14 -1.10"]}}, "notes_on_the_results": {"doubts": ["A core is split or spread over 8 Å, so its parts lie nearer to the other dislocation than its middle does, and its energy depends on this cell more than a compact one's."]}, "run_times": ["r²SCAN relaxations of a clean dipole's atoms and cell, in the DFT code, 7 runs (308 to 312 atoms): 58 to 108 s each on one H200.", "r²SCAN single point of a clean dipole, with a search for lower electronic states, in the DFT code (308 atoms): 49 s on one H200.", "HSE06 single point of a clean dipole, with a search for lower electronic states, in the DFT code (308 atoms): 67 s on one H200.", "dielectric-dependent r²SCAN hybrid single point of a clean dipole, with a search for lower electronic states, in the DFT code (308 atoms): 105 s on one H200.", "r²SCAN relaxations of the stacking fault alone, in the DFT code (12 atoms): 110 s on 8 vCPUs (AMD EPYC).", "a search for other forms of the cores, with the learned potential PET-MAD, 3 runs (308 to 312 atoms): 395 to 509 s each on 16 vCPUs (AMD EPYC, Intel Xeon).", "r²SCAN single point of the perfect supercell, with a search for lower electronic states, in the DFT code (336 atoms): 33 s on one H200.", "HSE06 single point of the perfect supercell, with a search for lower electronic states, in the DFT code (336 atoms): 56 s on one H200.", "dielectric-dependent r²SCAN hybrid single point of the perfect supercell, with a search for lower electronic states, in the DFT code (336 atoms): 97 s on one H100.", "r²SCAN relaxations of a clean dipole's atoms and cell, in the DFT code (312 atoms): 98 s on one H100."]}